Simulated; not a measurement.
{"series": "Adsorption of XeF2 on layered materials", "what_changes": "the material", "about": "These values are gathered from the members' own records, and the series may have further members that aren't given here. A pair of members is compared in the methods that have both. The methods disagree on it if two put it in opposite orders, each by more than any stated margin, and it's otherwise too close to tell if one is within that margin. Signs are counted likewise. A percentage is null where the mean size is within the margin. Agreement between methods doesn't show that they're right.", "quantities": [{"quantity": "adsorption energy, in eV", "methods_and_checks": ["Plane-wave PAW DFT, with one adsorbate in a periodic slab's cell. A learned potential proposed the poses, r²SCAN+rVV10 relaxed the best, and the other functionals took its lowest structure, which they relaxed again on metals and left as it was elsewhere, so another form may be lower in them. Each value is for the lowest structure found in which the adsorbate stays whole, counted from the clean slab and the free adsorbate, and is negative for binding. A member that reacted in every start, or in effect in its lowest structure, is missing. Reactions weren't searched for and no barrier was calculated, so a member with no remark on a lower product may be only metastable too. Members can also differ in their cell, as each one's coverage shows, and unlike surfaces in their slab's thickness and in how fully they're ended."], "members": [{"member": "a free sheet of graphene", "note": "0.8 per nm²; no bond to the surface; its class is unchecked against measurements", "r²SCAN+rVV10": -0.27, "rev-vdW-DF2": -0.24, "RPBE-D3": -0.23}, {"member": "a free monolayer of h-BN", "note": "0.7 per nm²; no bond to the surface; the search also met a lower product of a reaction, at -0.52 eV in r²SCAN+rVV10; its class is unchecked against measurements", "r²SCAN+rVV10": -0.27, "rev-vdW-DF2": -0.23, "RPBE-D3": -0.22, "HSE06-D3": -0.27, "ωB97M-V": -0.29}, {"member": "a free monolayer of MoS₂", "note": "0.7 per nm²; no bond to the surface; its class is unchecked against measurements", "r²SCAN+rVV10": -0.27, "rev-vdW-DF2": -0.23, "RPBE-D3": -0.25, "HSE06-D3": -0.36, "ωB97M-V": -0.3}, {"member": "a free monolayer of WS₂", "note": "0.7 per nm²; no bond to the surface; its class is unchecked against measurements", "r²SCAN+rVV10": -0.27, "rev-vdW-DF2": -0.23, "RPBE-D3": -0.26, "HSE06-D3": -0.38, "ωB97M-V": -0.3}, {"member": "a free monolayer of WSe₂", "note": "0.7 per nm²; no bond to the surface; its class is unchecked against measurements", "r²SCAN+rVV10": -0.28, "rev-vdW-DF2": -0.23, "RPBE-D3": -0.28, "HSE06-D3": -0.39, "ωB97M-V": -0.3}], "agreement": {"margin": 0.05, "all methods": {"on_each_member's_sign": {"agree": 5, "disagree": 0}, "on_each_pair's_order": {"agree": 0, "disagree": 0, "too_close_to_tell": 10}}, "rev-vdW-DF2 against r²SCAN+rVV10": {"on_each_member's_sign": {"agree": 5, "disagree": 0}, "on_each_pair's_order": {"agree": 0, "disagree": 0, "too_close_to_tell": 10}, "mean_difference": 0.04, "mean_absolute_difference_as_percent_of_the_mean_size": 14.7, "mean_absolute_difference_in_changes_between_members_as_percent_of_their_mean_size": null}, "RPBE-D3 against r²SCAN+rVV10": {"on_each_member's_sign": {"agree": 5, "disagree": 0}, "on_each_pair's_order": {"agree": 0, "disagree": 0, "too_close_to_tell": 10}, "mean_difference": 0.024, "mean_absolute_difference_as_percent_of_the_mean_size": 8.8, "mean_absolute_difference_in_changes_between_members_as_percent_of_their_mean_size": null}, "HSE06-D3 against r²SCAN+rVV10": {"on_each_member's_sign": {"agree": 4, "disagree": 0}, "on_each_pair's_order": {"agree": 0, "disagree": 0, "too_close_to_tell": 6}, "mean_difference": -0.0775, "mean_absolute_difference_as_percent_of_the_mean_size": 28.4, "mean_absolute_difference_in_changes_between_members_as_percent_of_their_mean_size": null}, "ωB97M-V against r²SCAN+rVV10": {"on_each_member's_sign": {"agree": 4, "disagree": 0}, "on_each_pair's_order": {"agree": 0, "disagree": 0, "too_close_to_tell": 6}, "mean_difference": -0.025, "mean_absolute_difference_as_percent_of_the_mean_size": 9.2, "mean_absolute_difference_in_changes_between_members_as_percent_of_their_mean_size": null}}}]}